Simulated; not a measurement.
{"formula": "Ni6InBi", "space_group": "P4/mmm", "property": "Bader charges", "method": {"name": "r²SCAN, with Bader's analysis of the density", "program": "our DFT code", "known_error": "In our tests on over 100 crystals, our DFT code's and VASP's mean charges of an element differed by 0.01 e in the median, and by about 0.3 e at most, in perchlorates, where our DFT code's match a calculation with all the electrons."}, "notes": ["A Bader charge is not an oxidation state: in a salt it's usually smaller, and in an alloy it also counts how the atoms share the space.", "Our own script averages the atoms' charges, and gives any maximum of the density on a bond between two like atoms of a non-metal or metalloid to those atoms.", "Electrons between the atoms, as in an electride, count as an atom's unless the density has a maximum there.", "The values leave out spin–orbit coupling."], "caution": "The crystal's structure or ground state is in some doubt; see the notes after the results.", "structure": {"cell": {"a": 3.738, "c": 7.474}, "sites": [["Ni", "1a", 0, 0, 0], ["Ni", "1b", 0, 0, 0.5], ["Ni", "4i", 0, 0.5, 0.2449], ["In", "1c", 0.5, 0.5, 0], ["Bi", "1d", 0.5, 0.5, 0.5]], "relaxed_in": "r²SCAN", "starting_structure": "a guess, made by putting other elements into a known structure and scaling its cell"}, "values": {"mean_charges_e": {"Ni": -0.14, "In": 0.54, "Bi": 0.33}, "mean_basin_volumes_Å3": {"Ni": 12.1, "In": 14.2, "Bi": 17.7}}, "ground_state": {"method": "r²SCAN", "program": "our DFT code", "energy_above_hull_meV_per_atom": 130, "magnetic_order": "ferromagnetic", "kind_of_order_is_decided_in_this_method": false}, "notes_on_the_results": {"notes": ["The remaining notes are on the crystal's structure and ground state.", "The magnetic order is undecided, since the lowest states are too close to rank with confidence. DFT often gives a metal weak moments that the real one lacks, so this one's may not be real."]}, "run_times": {"this_property": ["Our DFT code, r²SCAN single point with Bader charges (8 atoms, 968 k-points, spin-polarised): 2.0 min on 4 vCPUs (AMD EPYC)."]}}